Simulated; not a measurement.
{"property": "segregation of a dopant, solute or vacancy to a planar fault", "host": "CdTe", "host_structure": "zinc-blende", "fault": "coherent twin boundary on (1 1 1)", "guest": "Cu on a site of Cd, at a charge of −1", "series": ["Guests on sites of Cd at the coherent twin boundary on (1 1 1) in zinc-blende CdTe"], "definition": "A segregation energy is that of the cell with the guest at a site, less that with it at the reference, 9.0 Å from the fault's middle. A negative one means that the fault binds the guest. The twin is a rotated one, which keeps the crystal's polarity. The cell has a uniform background of opposite charge, and no free carriers. The record is for this charge alone, which needn't be the stable one. The fault is polar: in r²SCAN an electron's potential energy steps by +0.008 eV across it, as the height rises towards the cation face. So a negative guest lies 0.008 eV higher anywhere above the fault, until free carriers screen the step. Its energies are shifted to count from the crystal on the other side, with the repeated cell's own field taken out. Every method takes r²SCAN's step, so they agree more than they otherwise would.", "method": "r²SCAN, with plane waves and PAW, in a fixed periodic cell of 240 sites, in which the faults lie 19 Å apart and the guest 16.1 Å from its images. The learned potential PET-MAD, which knows no charge, relaxed 20 starts, with the guest or its neighbours pushed off each site. r²SCAN relaxed every atom, from each ideal site, shaken and without symmetry. The plane waves faded out smoothly about a cutoff of 450 eV, with Gaussian smearing of 0.01 eV, and energies are taken to zero width. The k-mesh was 2×2×1, shifted off Γ. The DFT code's search for lower electronic states ran on each final structure, and included magnetic ones. HSE06 and PBEsol repeated the main sites as single points on r²SCAN's structures, at 360 and 360 eV. The structures were scaled by 0.990 for PBEsol, which brings the pure host to that functional's own volume. There is no spin–orbit coupling, and no vibration or temperature. Neighbours are listed out to 3.46 Å, or to 1.22 times the nearest one's distance if that is more.", "known_errors": "No segregation energy has been checked against a measurement. Wider or longer cells moved ten guests' energies by 0.003 eV (3%) on average, and at most by 0.019. A search with about three times the starts, and harder shakes, changed one of 32 cases drawn at random by over 0.01 eV: an interstitial H, by 0.08. None of those guests had a lone pair.", "segregation_energy_on_the_site_nearest_the_fault's_middle_eV": {"r2SCAN": 0.023, "HSE06": 0.018, "PBEsol": 0.023}, "agreement": "The methods agree on the sign. They span 0.005, or 23% of their mean size.", "lowest_site_near_the_fault": {"height_ang": -5.21, "segregation_energy_eV": {"r2SCAN": 0.001, "HSE06": 0.0, "PBEsol": 0.001}}, "sites": [{"height_ang": -1.42, "segregation_energy_eV": {"r2SCAN": 0.023, "HSE06": 0.018, "PBEsol": 0.023}, "r2SCAN": {"without_the_guest": {"stacking": "hexagonal", "neighbours_ang": "4 Te at 2.842", "bader_charge_e": 0.62}, "neighbours_ang": "3 Te at 2.610, 1 Te at 2.619", "move_off_the_site_ang": 0.0, "bader_charge_e": 0.26, "gap_on_a_mesh_that_misses_the_band_edges_eV": 1.31}}, {"height_ang": 2.37, "segregation_energy_eV": {"r2SCAN": 0.016, "HSE06": 0.013, "PBEsol": 0.014}, "r2SCAN": {"without_the_guest": {"stacking": "cubic", "neighbours_ang": "4 Te at 2.840", "bader_charge_e": 0.62}, "neighbours_ang": "1 Te at 2.604, 3 Te at 2.610", "move_off_the_site_ang": 0.01, "bader_charge_e": 0.25, "gap_on_a_mesh_that_misses_the_band_edges_eV": 1.31}}, {"height_ang": -5.21, "segregation_energy_eV": {"r2SCAN": 0.001, "HSE06": 0.0, "PBEsol": 0.001}, "r2SCAN": {"without_the_guest": {"stacking": "cubic", "neighbours_ang": "4 Te at 2.840", "bader_charge_e": 0.62}, "neighbours_ang": "4 Te at 2.609", "move_off_the_site_ang": 0.0, "bader_charge_e": 0.25, "gap_on_a_mesh_that_misses_the_band_edges_eV": 1.32}}, {"height_ang": 6.16, "segregation_energy_eV": {"r2SCAN": 0.008}, "r2SCAN": {"without_the_guest": {"stacking": "cubic", "neighbours_ang": "4 Te at 2.840", "bader_charge_e": 0.62}, "neighbours_ang": "4 Te at 2.609", "move_off_the_site_ang": 0.0, "bader_charge_e": 0.25, "gap_on_a_mesh_that_misses_the_band_edges_eV": 1.32}}, {"height_ang": -9.0, "role": "the reference", "stands_at_eV": 0.0, "r2SCAN": {"without_the_guest": {"stacking": "cubic", "neighbours_ang": "4 Te at 2.840", "bader_charge_e": 0.62}, "neighbours_ang": "4 Te at 2.608", "move_off_the_site_ang": 0.0, "bader_charge_e": 0.25, "gap_on_a_mesh_that_misses_the_band_edges_eV": 1.32}}], "clean_fault_r2SCAN": {"energy_mJ_per_m2": 4.6, "expansion_along_the_normal_ang": 0.01, "volume_for_each_site_ang3": 35.27}, "perfect_crystal_r2SCAN": {"space_group": "F-43m (216)", "unstrained_cell_to_which_the_indices_refer": {"a_ang": 6.558, "b_ang": 6.558, "c_ang": 6.558, "alpha": 90.0, "beta": 90.0, "gamma": 90.0}, "bulk_modulus_at_fixed_shape_and_sites_GPa": 40, "unstrained_gap_eV": 1.17}, "structures_r2SCAN": {"about": "The atoms are those nearest the guest, in Å from it, with z along the fault's normal.", "cell_ang": [[13.911, -8.031, 0.0], [0.0, 16.063, 0.0], [0.0, 0.0, 37.88]], "at_a_height_of_-1.42_ang": ["Cu 0.000 0.000 0.000", "Te 2.131 1.230 -0.868", "Te -0.002 -2.461 -0.868", "Te -2.133 1.229 -0.868", "Te -0.001 -0.001 2.619", "Cd 2.299 1.328 -3.671", "Cd -0.001 -2.658 -3.671", "Cd -2.302 1.328 -3.671", "Cd 2.237 1.291 3.730", "Cd -2.240 1.291 3.729", "Cd -0.002 -2.585 3.730", "Cd 4.539 0.033 -0.029", "Cd 2.300 3.915 -0.030", "Cd 2.239 -3.950 -0.029", "Cd -2.302 3.914 -0.031", "Cd -2.241 -3.951 -0.028", "Cd -4.543 0.034 -0.031"], "at_the_reference": ["Cu 0.000 0.000 0.000", "Te 0.000 0.000 2.608", "Te 2.132 1.230 -0.863", "Te -2.132 1.230 -0.863", "Te 0.000 -2.462 -0.863", "Cd -2.238 -1.293 3.716", "Cd 2.238 -1.293 3.716", "Cd 0.000 2.584 3.717", "Cd 2.302 1.328 -3.667", "Cd -2.301 1.328 -3.667", "Cd 0.000 -2.659 -3.667", "Cd -2.304 3.915 -0.031", "Cd 2.305 3.914 -0.031", "Cd 4.543 0.038 -0.031", "Cd -2.238 -3.954 -0.031", "Cd 2.238 -3.954 -0.031", "Cd -4.543 0.038 -0.031"]}, "run_times": ["r²SCAN relaxation of the perfect crystal, in the DFT code (2 atoms): 9 s on 8 vCPUs (AMD EPYC).", "r²SCAN relaxation of a fault, with single points of it and of the perfect crystal, in the DFT code, 2 runs (20 to 36 atoms): 92 to 257 s each on 16 vCPUs (AMD EPYC).", "a search of a guest's sites and forms on the learned potential PET-MAD (240 atoms): 75 s on 16 vCPUs (AMD EPYC).", "r²SCAN runs of the wide cell without a guest, in the DFT code, 2 runs (240 atoms): 219 to 356 s each on 16 vCPUs (AMD EPYC, Intel Xeon).", "r²SCAN relaxation and single point of a guest at one site, in the DFT code, 5 runs (240 atoms): 50 to 52 s each on one H100.", "HSE06 single points on r²SCAN's structures, in the DFT code (240 atoms): 319 s on one H100.", "PBEsol search for the perfect crystal's volume, in the DFT code (2 atoms): 4 s on 8 vCPUs (AMD EPYC).", "PBEsol single points on r²SCAN's structures, in the DFT code, 4 runs (240 atoms): 19 s each on one H100."]}